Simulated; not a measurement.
{"material": "F-43m AlAs(110) on Fd-3m ZnCr₂O₄(110)", "family": "junctions of semiconductors and insulators", "design": {"substrate": "ZnCr2O4", "film": "AlAs", "fit": 1}, "method": "One abrupt interface between two stoichiometric slabs in vacuum, at 0 K, with the film strained to the substrate. Indices are on the axes of each space group's standard setting. Each crystal was relaxed beforehand in r²SCAN+rVV10 in VASP. The learned potential PET-MAD ranked its faces and endings, and with D3 chose the arrangement, and but for magnetic metals and some other magnets set the film's thinning and inner displacements and each slab's far face, which DFT holds as they are. r²SCAN+rVV10 in our DFT code (PAW, 480 eV, dipole correction) relaxed up to 6 Å on each side of the interface, and the same atoms of each slab alone, for up to three pairs of endings. The values are those of the pair with the highest work of separation less the cost of its two cuts, which is the potential's less what the bare slabs gain in DFT. Band edges are those of the unstrained bulk crystals in HSE06, plus any spin–orbit shift from r²SCAN in VASP, lined up by the atoms' potentials in each slab's middle, and followed to the interface along any field there.", "check_against_measurements": {"summary": "The valence offsets were compared with published measurements on 103 pairs, whatever face was measured, and the conduction offsets on 40, many of them derived from measured gaps. They were 0.91 and 0.93 eV off (root mean square). Half of the valence offsets were within 0.38 eV, but 19 missed by over 1 eV, and the worst by 3.9 eV. Sorted afterwards, those with a face that is said to be made neutral by a partly filled plane, or with a warning of a field, did no better than predicting no change, and those with a gap of over 6 eV were about 1.2 eV off. The work and the dipole are unchecked. About a fifth of the library was added after this comparison: most of its magnets, ordered alloys and semimetals, every crystal of over 24 atoms, and those with Pr, Nd or a noble gas.", "properties": {"valence offset": {"bar": "missed, with a mean error in a change of 0.92 eV, against a bar of 0.35 and 1.76 for predicting no change", "least_change_taken_as_resolved": "0.95 eV"}, "conduction offset": {"bar": "missed, with a mean error in a change of 0.70 eV, against a bar of 0.35 and 1.42 for predicting no change", "least_change_taken_as_resolved": "0.95 eV"}}}, "known_limit": "Our DFT code often warns that a k-mesh, which is shifted off Γ, lacks the crystal's symmetry. For 107 bulk crystals with that warning, the HSE06 gaps were within 0.1 eV of VASP's. Its effect on the slabs is untested.", "warnings": ["HSE06 can miss a magnet's gap by over 1 eV. It makes those of iron(III)'s and chromium(III)'s oxides too wide, and those of manganese(II)'s compounds too narrow.", "Nothing tests how far the two crystals would react in time, or whether this interface could be grown. Other faces, endings or oxygen contents can give very different values."], "caution": "Some of these results are doubtful; see the notes after them.", "substrate": {"formula": "ZnCr2O4", "space_group": "Fd-3m", "lattice_lengths_A": [8.343, 8.343, 8.243], "face": "(110)", "cells_in_the_ending": 1, "outer_planes_before_relaxing": "CrO₂, Zn₂Cr₂O₄ at 1.6 Å, Cr₂O₄ at 3.1 Å (the cut goes through a plane of Cr₂O₄, and leaves it partly filled, with CrO₂)", "on_the_relaxed_bare_face": "each element's outermost atom lies at a depth of 0.0 Å for O, 0.3 Å for Cr and 1.4 Å for Zn", "space_group_note": "The group is that without the spins. The cell was relaxed in a magnetic order of lower symmetry.", "hse06_gap_eV": 4.26, "r2scan_rvv10_gap_without_spin_orbit_coupling_eV": 2.34, "spin_orbit_coupling_included": false, "bare_ionisation_energy_eV": 6.98, "bare_electron_affinity_eV": 2.73}, "film": {"formula": "AlAs", "space_group": "F-43m", "lattice_lengths_A": [5.667, 5.667, 5.667], "face": "(110)", "cells_in_the_ending": 1, "outer_planes_before_relaxing": "AlAs, AlAs at 2.0 Å", "on_the_relaxed_bare_face": "each element's outermost atom lies at a depth of 0.0 Å for As and 0.7 Å for Al", "note": "The lattice lengths are the unstrained crystal's, and the bare levels the strained film's.", "hse06_gap_eV": 1.98, "r2scan_rvv10_gap_without_spin_orbit_coupling_eV": 1.76, "spin_orbit_coupling_included": true, "bare_ionisation_energy_eV": 5.9, "bare_electron_affinity_eV": 3.92}, "fit": "2 cells of AlAs(110) on 1 of ZnCr₂O₄(110), with [001] along [1-10], in 48.6 Å² and 134 atoms; the film is strained by +4.1% and +2.9% in the plane and −1.8% along its normal", "values": {"valence_offset_eV": 1.53, "conduction_offset_eV": -0.75, "work_of_separation_J_per_m2": 1.87, "shortest_distance_across_A": 1.83, "interface_dipole_eV": 0.44, "alignment": "straddling (type I), with the lower conduction edge in AlAs and the higher valence edge in AlAs"}, "standard_errors": {}, "definitions": {"valence_offset_eV": "The film's valence edge less the substrate's.", "conduction_offset_eV": "The film's conduction edge less the substrate's.", "work_of_separation_J_per_m2": "The energy to part the interface into two relaxed slabs, with the film still strained.", "shortest_distance_across_A": "The shortest distance between an atom of the substrate and one of the film.", "interface_dipole_eV": "How far joining raises the film's levels against the substrate's, from where a common vacuum level puts them."}, "search": ["the learned potential PET-MAD, with D3's dispersion, relaxed 32 placings, and has a work of separation of 1.70 J/m² for this one", "ZnCr₂O₄ ends, before relaxing and in one cell of its face, in CrO₂, Zn₂Cr₂O₄ at 1.6 Å, Cr₂O₄ at 3.1 Å (the cut goes through a plane of Cr₂O₄, and leaves it partly filled, with CrO₂)", "AlAs ends, before relaxing and in one cell of its face, in AlAs, AlAs at 2.0 Å", "the potential has no spin, and was given Ga in place of Cr"], "other_endings": [], "bonding": "shortest distance across 1.83 Å (Al–O, the film's atom first); contacts within 1.17 times their covalent radii and 0.7 Å of both atoms' shortest: Al–O 6.2 per nm² at 1.83–1.92 Å, As–Zn 2.1 per nm² at 2.41 Å, As–Cr 6.2 per nm² at 2.64–2.89 Å", "magnetism": ["bulk ZnCr₂O₄ is antiferromagnetic, with 2.8 µB on Cr, which came lowest from 2 collinear starts in VASP's r²SCAN before it was relaxed, by 16 meV for each magnetic atom; longer and non-collinear orders weren't tried, and the real crystal's may differ", "in our DFT code's spheres, which differ from VASP's, its magnetic atoms nearest the interface have 2.3 µB on Cr, against 2.1 µB on Cr at the bare face; inside the slab they have 2.4 µB on Cr", "ZnCr₂O₄'s cells are counted as magnetic ones, and its slab's moments needn't cancel", "ZnCr₂O₄'s edges leave out spin–orbit coupling", "with spins started as in the bulk, the joined cell has 0.0 µB, and its parts 0.0"], "moments_of_the_structures_atoms_bohr_magnetons": [0.04, -2.12, 0.03, 0.0, -0.0, 2.2, 2.2, 0.01, -0.0, -0.0, 0.01, -0.01, 0.03, -2.3, -2.35, 0.01, -0.0, 0.0, 0.0, 2.36, 2.36, -0.02, 0.01, 0.01, -0.02, 0.01, 0.01, -2.4, -2.39, 0.01, 0.01, 0.0, -0.0, 2.4, 2.4, -0.01, -0.01, -0.01, -0.01, 0.01, 0.01, -2.4, -2.4, 0.01, 0.01, 0.0, 0.0, 2.4, 2.4, -0.01, -0.01, -0.01, -0.01, 0.01, 0.01, -2.4, -2.4, 0.01, 0.01, -0.0, 0.0, 2.4, 2.4, -0.01, -0.01, -0.01, -0.01, 0.01, 0.01, -2.4, -2.38, 0.01, 0.01, -0.0, -0.0, 2.38, 2.38, -0.01, 0.0, -0.0, -0.02, 0.01, 0.01, -2.34, -2.31, 0.01, 0.0, 0.0, -0.0, 2.32, 2.37, -0.0, -0.0, 0.0, 0.0, 0.02, -2.3, -0.03, -0.0, -0.0, -0.0, -0.0, -0.0, -0.0, -0.0, -0.0, -0.0, -0.0, 0.0, -0.0, -0.0, -0.0, -0.0, -0.0, 0.0, 0.03, -0.0, -0.0, -0.0, 0.0, 0.0, -0.0, -0.0, 0.0, -0.0, -0.0, -0.0, 0.0, 0.0, -0.0, 0.0, 0.0, 0.0, -0.04], "structure": {"cell_A": [[5.899, 0.0, 0.0], [0.0, 8.243, 0.0], [0.0, 0.0, 51.2]], "symbols": "O Cr O Zn Zn Cr Cr O O O O O O Cr Cr O O Zn Zn Cr Cr O O O O O O Cr Cr O O Zn Zn Cr Cr O O O O O O Cr Cr O O Zn Zn Cr Cr O O O O O O Cr Cr O O Zn Zn Cr Cr O O O O O O Cr Cr O O Zn Zn Cr Cr O O O O O O Cr Cr O O Zn Zn Cr Cr O O O O O Cr O Al As Al As Al As Al As Al As Al As Al As Al As Al As Al As Al As Al As Al As Al As Al As Al As Al As Al As", "substrate_atoms": 98, "positions_from_the_learned_potential_A": [[0.01, 5.86, 6.77], [0.0, 4.18, 7.2], [0.0, 2.3, 7.17], [0.0, 7.15, 8.19], [2.95, 4.94, 8.79], [1.34, 1.93, 8.58], [4.56, 1.94, 8.58], [4.37, 0.11, 8.5], [4.51, 3.94, 8.54], [1.39, 3.94, 8.54], [1.53, 0.11, 8.5], [5.9, 2.18, 9.95], [2.95, 1.99, 9.69], [2.95, 8.19, 9.77], [5.9, 4.13, 10.03], [5.9, 6.06, 10.07], [2.95, 6.27, 10.09], [2.95, 3.04, 11.4], [0.0, 0.93, 11.48], [4.44, 6.22, 11.43], [1.46, 6.22, 11.43], [1.36, 4.21, 11.44], [1.64, 8.16, 11.41], [4.26, 8.16, 11.41], [4.54, 4.21, 11.44], [2.95, 6.26, 12.75], [5.9, 6.11, 12.75], [0.0, 4.12, 12.89], [2.95, 0.0, 12.89], [2.95, 1.99, 13.03], [0.0, 2.13, 13.03], [0.0, 7.21, 14.37], [2.95, 5.15, 14.37], [1.47, 2.06, 14.37], [4.42, 2.06, 14.37], [4.28, 0.07, 14.37], [4.56, 4.05, 14.37], [1.33, 4.05, 14.37], [1.62, 0.07, 14.37], [0.0, 2.13, 15.7], [2.95, 1.99, 15.7], [2.95, 0.0, 15.84], [0.0, 4.12, 15.84], [0.0, 6.11, 15.98], [2.95, 6.26, 15.98], [2.95, 3.09, 17.32], [0.0, 1.03, 17.32], [4.42, 6.18, 17.32], [1.47, 6.18, 17.32], [1.33, 4.2, 17.32], [1.62, 8.17, 17.32], [4.28, 8.17, 17.32], [4.56, 4.2, 17.32], [2.95, 6.26, 18.65], [5.9, 6.11, 18.65], [0.0, 4.12, 18.79], [2.95, 0.0, 18.79], [2.95, 1.99, 18.93], [0.0, 2.13, 18.93], [0.0, 7.21, 20.27], [2.95, 5.15, 20.27], [1.47, 2.06, 20.27], [4.42, 2.06, 20.27], [4.28, 0.07, 20.27], [4.56, 4.05, 20.27], [1.33, 4.05, 20.27], [1.62, 0.07, 20.27], [0.0, 2.13, 21.6], [2.95, 1.99, 21.6], [2.95, 0.0, 21.74], [0.0, 4.12, 21.74], [0.0, 6.11, 21.88], [2.95, 6.26, 21.88], [2.94, 3.07, 23.23], [5.89, 1.02, 23.21], [4.41, 6.18, 23.2], [1.46, 6.2, 23.19], [1.33, 4.19, 23.22], [1.62, 8.18, 23.19], [4.26, 8.17, 23.31], [4.55, 4.18, 23.16], [2.94, 6.29, 24.57], [5.89, 6.09, 24.5], [5.86, 4.09, 24.61], [2.88, 8.23, 24.74], [2.93, 1.98, 24.95], [5.87, 2.08, 24.94], [5.83, 7.3, 26.01], [2.84, 5.16, 26.15], [1.46, 1.93, 26.25], [4.41, 2.19, 26.18], [4.28, 0.27, 26.52], [4.44, 4.12, 25.89], [1.21, 3.98, 26.11], [1.51, 0.03, 26.01], [5.01, 2.91, 27.9], [5.88, 4.59, 27.46], [5.03, 6.26, 27.49], [3.24, 3.71, 43.78], [2.09, 5.77, 44.43], [0.72, 5.77, 42.38], [5.18, 3.71, 42.31], [3.65, 3.71, 40.33], [2.19, 5.77, 40.35], [0.71, 5.77, 38.38], [5.17, 3.71, 38.38], [3.66, 3.71, 36.41], [2.22, 5.77, 36.41], [0.71, 5.77, 34.44], [5.17, 3.71, 34.44], [3.6, 3.71, 32.56], [2.22, 5.8, 32.49], [0.7, 5.83, 30.53], [5.23, 3.74, 30.77], [3.63, 3.35, 28.99], [2.24, 5.48, 28.6], [3.24, 7.83, 43.78], [2.09, 1.64, 44.43], [0.72, 1.65, 42.38], [5.18, 7.83, 42.31], [3.65, 7.83, 40.33], [2.19, 1.65, 40.35], [0.71, 1.65, 38.38], [5.17, 7.83, 38.38], [3.66, 7.83, 36.41], [2.22, 1.65, 36.41], [0.71, 1.65, 34.44], [5.17, 7.83, 34.44], [3.69, 7.84, 32.41], [2.21, 1.62, 32.46], [0.66, 1.63, 30.48], [5.12, 7.83, 30.37], [3.9, 7.57, 28.09], [2.2, 1.45, 28.59]], "relaxed_positions_A": [[0.01, 5.86, 6.77], [0.0, 4.18, 7.2], [0.0, 2.3, 7.17], [0.0, 7.15, 8.19], [2.95, 4.94, 8.79], [1.34, 1.93, 8.58], [4.56, 1.94, 8.58], [4.37, 0.11, 8.5], [4.51, 3.94, 8.54], [1.39, 3.94, 8.54], [1.53, 0.11, 8.5], [5.9, 2.18, 9.95], [2.95, 1.99, 9.69], [2.95, 8.19, 9.77], [5.9, 4.13, 10.03], [5.9, 6.06, 10.07], [2.95, 6.27, 10.09], [2.95, 3.04, 11.4], [0.0, 0.93, 11.48], [4.44, 6.22, 11.43], [1.46, 6.22, 11.43], [1.36, 4.21, 11.44], [1.64, 8.16, 11.41], [4.26, 8.16, 11.41], [4.54, 4.21, 11.44], [2.95, 6.26, 12.75], [5.9, 6.11, 12.75], [0.0, 4.12, 12.89], [2.95, 0.0, 12.89], [2.95, 1.99, 13.03], [0.0, 2.13, 13.03], [0.0, 7.21, 14.37], [2.95, 5.15, 14.37], [1.47, 2.06, 14.37], [4.42, 2.06, 14.37], [4.28, 0.07, 14.37], [4.56, 4.05, 14.37], [1.33, 4.05, 14.37], [1.62, 0.07, 14.37], [0.0, 2.13, 15.7], [2.95, 1.99, 15.7], [2.95, 0.0, 15.84], [0.0, 4.12, 15.84], [0.0, 6.11, 15.98], [2.95, 6.26, 15.98], [2.95, 3.09, 17.32], [0.0, 1.03, 17.32], [4.42, 6.18, 17.32], [1.47, 6.18, 17.32], [1.33, 4.2, 17.32], [1.62, 8.17, 17.32], [4.28, 8.17, 17.32], [4.56, 4.2, 17.32], [2.95, 6.26, 18.65], [5.9, 6.11, 18.65], [0.0, 4.12, 18.79], [2.95, 0.0, 18.79], [2.95, 1.99, 18.93], [0.0, 2.13, 18.93], [0.0, 7.21, 20.27], [2.95, 5.15, 20.27], [1.47, 2.06, 20.27], [4.42, 2.06, 20.27], [4.28, 0.07, 20.27], [4.56, 4.05, 20.27], [1.33, 4.05, 20.27], [1.62, 0.07, 20.27], [0.0, 2.13, 21.6], [2.95, 1.99, 21.6], [2.95, 0.0, 21.74], [0.0, 4.12, 21.74], [0.0, 6.11, 21.88], [2.95, 6.26, 21.88], [2.93, 3.06, 23.24], [5.91, 1.02, 23.23], [4.42, 6.19, 23.2], [1.48, 6.18, 23.2], [1.33, 4.18, 23.19], [1.64, 8.18, 23.24], [4.29, 8.17, 23.24], [4.53, 4.19, 23.18], [2.95, 6.29, 24.55], [5.9, 6.07, 24.47], [5.87, 4.1, 24.63], [2.95, 8.27, 24.78], [2.9, 2.01, 24.94], [5.84, 2.13, 24.87], [5.99, 7.32, 25.9], [2.95, 5.21, 26.15], [1.41, 2.06, 26.26], [4.4, 2.13, 26.19], [4.33, 0.1, 26.31], [4.57, 4.12, 26.11], [1.34, 4.05, 26.01], [1.57, 0.17, 26.06], [5.73, 2.55, 27.63], [6.15, 4.61, 27.45], [5.58, 6.37, 27.55], [3.83, 3.76, 43.66], [2.68, 5.82, 44.31], [1.32, 5.82, 42.27], [5.78, 3.76, 42.19], [4.24, 3.77, 40.21], [2.79, 5.83, 40.24], [1.31, 5.83, 38.26], [5.76, 3.77, 38.26], [4.26, 3.77, 36.29], [2.81, 5.83, 36.29], [1.31, 5.83, 34.33], [5.76, 3.77, 34.33], [4.2, 3.77, 32.41], [2.81, 5.86, 32.36], [1.28, 5.93, 30.41], [5.88, 3.78, 30.59], [4.39, 3.15, 28.83], [2.8, 5.4, 28.54], [3.83, 7.89, 43.66], [2.68, 1.7, 44.31], [1.32, 1.7, 42.27], [5.78, 7.88, 42.19], [4.24, 7.89, 40.21], [2.79, 1.71, 40.24], [1.31, 1.7, 38.26], [5.76, 7.89, 38.26], [4.26, 7.89, 36.29], [2.81, 1.7, 36.29], [1.31, 1.7, 34.33], [5.76, 7.89, 34.33], [4.3, 7.89, 32.32], [2.82, 1.68, 32.36], [1.3, 1.66, 30.4], [5.68, 7.91, 30.25], [4.25, 7.52, 28.04], [2.79, 1.44, 28.43]], "largest_force_eV_per_A": 0.041}, "notes_on_the_results": {"warnings": ["Alone, the slab of ZnCr₂O₄ has states deep in its gap, as a face that isn't fully reconstructed does. Its bare levels, the dipole and the work may therefore be far from a real surface's, and so may the line-up where the crystals hardly bond."]}, "run_times": ["structure search with the learned potential PET-MAD and D3 (134 atoms): 338 s on 16 vCPUs (AMD EPYC).", "r²SCAN+rVV10 potentials and edges of a bulk crystal in our DFT code, 2 runs (2 to 14 atoms): 4 to 23 s each on 16 vCPUs (AMD EPYC).", "HSE06 band edges of a bulk crystal in our DFT code, 2 runs (2 to 14 atoms): 6 to 87 s each on 16 vCPUs (AMD EPYC).", "r²SCAN+rVV10 relaxation of a slab in our DFT code, 4 runs (36 to 134 atoms): 18 to 1,969 s each on 16 vCPUs (AMD EPYC, Intel Xeon).", "r²SCAN+rVV10 single point of a slab in our DFT code, 3 runs (36 to 134 atoms): 36 to 407 s each on 16 vCPUs (Intel Xeon)."]}